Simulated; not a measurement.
{"series": "Adsorption of pyridine on anatase TiO₂(001)", "what_changes": "how the surface is ended", "about": "These values are gathered from the members' own records, and the series may have further members that aren't given here. A pair of members is compared in the methods that have both. The methods disagree on it if two put it in opposite orders, each by more than any stated margin, and it's otherwise too close to tell if one is within that margin. Signs are counted likewise. A percentage is null where the mean size is within the margin. Agreement between methods doesn't show that they're right.", "quantities": [{"quantity": "adsorption energy, in eV", "methods_and_checks": ["Plane-wave PAW DFT, with one adsorbate in a periodic slab's cell. A learned potential proposed the poses, r²SCAN+rVV10 relaxed the best, and the other functionals took its lowest structure, which they relaxed again on metals and left as it was elsewhere, so another form may be lower in them. Each value is for the lowest structure found in which the adsorbate stays whole, counted from the clean slab and the free adsorbate, and is negative for binding. A member that reacted in every start, or in effect in its lowest structure, is missing. Reactions weren't searched for and no barrier was calculated, so a member with no remark on a lower product may be only metastable too. Members can also differ in their cell, as each one's coverage shows, and unlike surfaces in their slab's thickness and in how fully they're ended."], "members": [{"member": "bare anatase TiO₂(001)", "note": "0.8 per nm²; N bonded to the surface's Ti at 2.15 Å, with 1 Ti–O bond of the slab opened; counted from a metastable form of the clean slab", "r²SCAN+rVV10": -1.55, "rev-vdW-DF2": -1.39, "RPBE-D3": -1.41, "HSE06-D3": -1.74, "ωB97M-V": -1.61}, {"member": "fluorinated anatase TiO₂(001), with 4.7 terminal F per nm²", "note": "0.8 per nm²; N bonded to the surface's Ti at 2.16 Å; its class is unchecked against measurements", "r²SCAN+rVV10": -1.46, "rev-vdW-DF2": -1.23, "RPBE-D3": -1.07, "HSE06-D3": -1.32, "ωB97M-V": -1.44}, {"member": "hydroxylated anatase TiO₂(001), with 4.7 terminal OH per nm²", "note": "0.8 per nm²; N bonded to the surface's Ti at 2.35 Å; its class is unchecked against measurements", "r²SCAN+rVV10": -1.03, "rev-vdW-DF2": -0.86, "RPBE-D3": -0.87, "HSE06-D3": -1.08, "ωB97M-V": -1.06}], "agreement": {"margin": 0.05, "all methods": {"on_each_member's_sign": {"agree": 3, "disagree": 0}, "on_each_pair's_order": {"agree": 3, "disagree": 0}}, "rev-vdW-DF2 against r²SCAN+rVV10": {"on_each_member's_sign": {"agree": 3, "disagree": 0}, "on_each_pair's_order": {"agree": 3, "disagree": 0}, "mean_difference": 0.187, "mean_absolute_difference_as_percent_of_the_mean_size": 13.9, "mean_absolute_difference_in_changes_between_members_as_percent_of_their_mean_size": 13.5}, "RPBE-D3 against r²SCAN+rVV10": {"on_each_member's_sign": {"agree": 3, "disagree": 0}, "on_each_pair's_order": {"agree": 3, "disagree": 0}, "mean_difference": 0.23, "mean_absolute_difference_as_percent_of_the_mean_size": 17.1, "mean_absolute_difference_in_changes_between_members_as_percent_of_their_mean_size": 48.1}, "HSE06-D3 against r²SCAN+rVV10": {"on_each_member's_sign": {"agree": 3, "disagree": 0}, "on_each_pair's_order": {"agree": 3, "disagree": 0}, "mean_difference": -0.0333, "mean_absolute_difference_as_percent_of_the_mean_size": 9.4, "mean_absolute_difference_in_changes_between_members_as_percent_of_their_mean_size": 63.5}, "ωB97M-V against r²SCAN+rVV10": {"on_each_member's_sign": {"agree": 3, "disagree": 0}, "on_each_pair's_order": {"agree": 3, "disagree": 0}, "mean_difference": -0.0233, "mean_absolute_difference_as_percent_of_the_mean_size": 2.7, "mean_absolute_difference_in_changes_between_members_as_percent_of_their_mean_size": 15.4}}}]}